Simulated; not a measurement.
{"formula": "Cs3Re2OF10", "space_group": "I4/mmm", "property": "effective masses", "method": {"name": "r²SCAN without spin–orbit coupling or phonons, as the bare bands' conductivity masses, averaged over each edge's carriers at 300 K", "program": "The DFT code and BoltzTraP2 26.3.1"}, "notes": ["A carrier's mass is the harmonic mean over directions.", "The distance to the next band is the least at one k-point, among the states within 0.1 eV of the edge.", "The masses are averaged over magnetic domains.", "Spin–orbit coupling on its heavy atoms can change the masses markedly.", "The moments are held in their order, which a real crystal may have lost at 300 K. Another order, even of nearly the same energy, can halve or double a heavy mass.", "Values are capped at 50 mₑ. A heavier mass is only rough, and the interpolation's noise can make it far too light.", "The remaining notes are on the crystal's structure and ground state.", "The magnetic orders were compared without spin–orbit coupling, which is strong on Re, and can change which is lowest.", "r²SCAN can choose the wrong magnetic order, or give one to a crystal that really has none."], "caution": "Some of these results are doubtful; see the notes after them.", "values": {"electron_mass_mₑ": "over 50", "electron_masses_by_direction_mₑ": {"in the ab plane": "over 50", "along c": "over 50"}, "electron_density_of_states_mass_mₑ": 18, "effective_density_of_conduction_states_at_300_K_per_cm3": 1.9e+21, "distance_to_the_next_conduction_band_of_its_spin_eV": 0.92, "hole_mass_mₑ": "over 50", "hole_masses_by_direction_mₑ": {"in the ab plane": "over 50", "along c": "over 50"}, "hole_density_of_states_mass_mₑ": 19, "effective_density_of_valence_states_at_300_K_per_cm3": 2.1e+21, "distance_to_the_next_valence_band_of_its_spin_eV": 0.13}, "structure": {"cell": {"a": 6.274, "c": 16.851}, "sites": [["Cs", "2a", 0, 0, 0], ["Cs", "4d", 0, 0.5, 0.25], ["Re", "4e", 0, 0, 0.3912], ["O", "2b", 0, 0, 0.5], ["F", "4e", 0, 0, 0.2745], ["F", "16m", 0.2191, 0.2191, 0.3836]], "relaxed_in": "r²SCAN", "starting_structure": "a guess, made by putting other elements into another crystal's structure, and relaxing or resizing it with learned potentials"}, "ground_state": {"method": "r²SCAN", "program": "dft", "energy_above_hull_meV_per_atom": 3, "magnetic_order": "antiferromagnetic", "kind_of_order_is_decided_in_this_method": false}, "notes_on_the_results": {"notes": ["Electrons: 410 mₑ in the ab plane and 110 along c, with a harmonic mean of 220. Their density-of-states mass, with all bands and valleys, is 17.7 mₑ. At the edge's own wavevector, the next band of its spin lies 0.98 eV higher. Among the states within 0.1 eV of the edge, that vertical distance falls to about 0.92 eV.", "Holes: 520 mₑ in the ab plane and 85 along c, with a harmonic mean of 190. Their density-of-states mass, with all bands and valleys, is 19.2 mₑ. At the edge's own wavevector, the next band of its spin lies 0.13 eV lower. Among the states within 0.1 eV of the edge, that vertical distance is no smaller.", "The gap of these bands, 0.59 eV, is well under HSE06's, 1.80, so their edges may be other states than the real ones, or have other shapes.", "The magnetic cell is twice as large as the crystal's primitive cell. That folds the bands, so the next band can be the same one, brought from another wavevector.", "The remaining notes are on the crystal's structure and ground state.", "The magnetic order is undecided, since the lowest states are too close to rank with confidence.", "A distortion to a lower symmetry shifts atoms by up to 0.05 Å, which is averaged out in the structure that is given.", "Without a U, the gap in r²SCAN of a compound with moments on an open d shell can be several times too narrow."], "on_the_method": {"known_error": "We have no test on magnets or on bands as narrow as its electrons' and holes', whose masses depend strongly on the functional, and whose real carriers often hop as small polarons."}}, "run_times": {"this_property": ["r²SCAN single point with band energies, 4 runs (32 atoms, 72 k-points, spin-polarised): from 57 s (bands at 24 k-points) to 8.1 min (bands at 320 k-points) on 16 vCPUs (Intel Xeon), summing to 18 min.", "BoltzTraP2, band interpolation and Boltzmann transport (32 atoms, 12 bands, 24 irreducible k-points): 4 s on 4 vCPUs (AMD EPYC).", "Together these used 4.8 vCPU-hours."]}}